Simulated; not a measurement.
{"material": "R3c ZnSnO₃(11-20) on Cc Ga₂Se₃(010)", "family": "junctions of semiconductors and insulators", "design": {"substrate": "Ga2Se3", "film": "ZnSnO3", "fit": 1}, "method": "One abrupt interface between two stoichiometric slabs in vacuum, at 0 K, with the film strained to the substrate. Indices are on the axes of each space group's standard setting. Each crystal was relaxed beforehand in r²SCAN+rVV10 in VASP. The learned potential PET-MAD ranked its faces and endings, and with D3 chose the arrangement, and but for magnetic metals and some other magnets set the film's thinning and inner displacements and each slab's far face, which DFT holds as they are. r²SCAN+rVV10 in our DFT code (PAW, 480 eV, dipole correction) relaxed up to 6 Å on each side of the interface, and the same atoms of each slab alone, for up to three pairs of endings. The values are those of the pair with the highest work of separation less the cost of its two cuts, which is the potential's less what the bare slabs gain in DFT. Band edges are those of the unstrained bulk crystals in HSE06, plus any spin–orbit shift from r²SCAN in VASP, lined up by the atoms' potentials in each slab's middle, and followed to the interface along any field there.", "check_against_measurements": {"summary": "The valence offsets were compared with published measurements on 103 pairs, whatever face was measured, and the conduction offsets on 40, many of them derived from measured gaps. They were 0.91 and 0.93 eV off (root mean square). Half of the valence offsets were within 0.38 eV, but 19 missed by over 1 eV, and the worst by 3.9 eV. Sorted afterwards, those with a face that is said to be made neutral by a partly filled plane, or with a warning of a field, did no better than predicting no change, and those with a gap of over 6 eV were about 1.2 eV off. The work and the dipole are unchecked. About a fifth of the library was added after this comparison: most of its magnets, ordered alloys and semimetals, every crystal of over 24 atoms, and those with Pr, Nd or a noble gas.", "properties": {"valence offset": {"bar": "missed, with a mean error in a change of 0.92 eV, against a bar of 0.35 and 1.76 for predicting no change", "least_change_taken_as_resolved": "0.95 eV"}, "conduction offset": {"bar": "missed, with a mean error in a change of 0.70 eV, against a bar of 0.35 and 1.42 for predicting no change", "least_change_taken_as_resolved": "0.95 eV"}}}, "known_limit": "Our DFT code often warns that a k-mesh, which is shifted off Γ, lacks the crystal's symmetry. For 107 bulk crystals with that warning, the HSE06 gaps were within 0.1 eV of VASP's. Its effect on the slabs is untested.", "warnings": ["Nothing tests how far the two crystals would react in time, or whether this interface could be grown. Other faces, endings or oxygen contents can give very different values."], "caution": "Some of these results are doubtful; see the notes after them.", "substrate": {"formula": "Ga2Se3", "space_group": "Cc", "lattice_lengths_A": [6.68, 11.665, 6.658], "face": "(010)", "cells_in_the_ending": 1, "outer_planes_before_relaxing": "GaSe₂, Ga₂Se₂ at 2.0 Å", "on_the_relaxed_bare_face": "each element's outermost atom lies at a depth of 0.0 Å for Se and 0.6 Å for Ga", "hse06_gap_eV": 2.06, "r2scan_rvv10_gap_without_spin_orbit_coupling_eV": 1.6, "spin_orbit_coupling_included": true, "bare_ionisation_energy_eV": 5.81, "bare_electron_affinity_eV": 3.75}, "film": {"formula": "ZnSnO3", "space_group": "R3c", "lattice_lengths_A": [5.268, 5.268, 13.991], "face": "(11-20)", "cells_in_the_ending": 1, "outer_planes_before_relaxing": "O₃, Zn₂Sn₂ at 1.0 Å, O₃ at 1.9 Å, O₃ at 2.8 Å", "on_the_relaxed_bare_face": "each element's outermost atom lies at a depth of 0.0 Å for O, 0.8 Å for Zn and 1.1 Å for Sn", "note": "The lattice lengths are the unstrained crystal's, and the bare levels the strained film's.", "hse06_gap_eV": 3.15, "r2scan_rvv10_gap_without_spin_orbit_coupling_eV": 1.97, "spin_orbit_coupling_included": true, "bare_ionisation_energy_eV": 8.45, "bare_electron_affinity_eV": 5.3}, "fit": "2 cells of ZnSnO₃(11-20) on 2 of Ga₂Se₃(010), with [2-201] along [101], in 84.2 Å² and 220 atoms; the film is strained by +3.8% and −4.6% in the plane and +0.1% along its normal", "values": {"valence_offset_eV": -2.37, "conduction_offset_eV": -1.28, "work_of_separation_J_per_m2": 0.99, "shortest_distance_across_A": 1.85, "interface_dipole_eV": 0.27, "alignment": "staggered (type II), with the lower conduction edge in ZnSnO₃ and the higher valence edge in Ga₂Se₃"}, "standard_errors": {}, "definitions": {"valence_offset_eV": "The film's valence edge less the substrate's.", "conduction_offset_eV": "The film's conduction edge less the substrate's.", "work_of_separation_J_per_m2": "The energy to part the interface into two relaxed slabs, with the film still strained.", "shortest_distance_across_A": "The shortest distance between an atom of the substrate and one of the film.", "interface_dipole_eV": "How far joining raises the film's levels against the substrate's, from where a common vacuum level puts them."}, "search": ["the learned potential PET-MAD, with D3's dispersion, relaxed 32 placings, and has a work of separation of 0.93 J/m² for this one", "Ga₂Se₃ ends, before relaxing and in one cell of its face, in GaSe₂, Ga₂Se₂ at 2.0 Å", "ZnSnO₃ ends, before relaxing and in one cell of its face, in O₃, Zn₂Sn₂ at 1.0 Å, O₃ at 1.9 Å, O₃ at 2.8 Å"], "other_endings": [], "bonding": "shortest distance across 1.85 Å (O–Ga, the film's atom first); contacts within 1.17 times their covalent radii and 0.7 Å of both atoms' shortest: O–Ga 2.4 per nm² at 1.85–1.89 Å, Zn–Se 2.4 per nm² at 2.56–2.59 Å, Sn–Se 1.2 per nm² at 2.97 Å", "structure": {"cell_A": [[4.516, 6.327, 0.0], [-8.8, 6.327, 0.0], [0.0, 0.0, 56.0]], "symbols": "Se Se Ga Se Ga Ga Se Ga Se Se Se Se Ga Se Ga Ga Se Ga Se Se Se Se Ga Se Ga Ga Se Ga Se Se Se Se Ga Se Ga Ga Se Ga Se Se Se Se Ga Se Ga Ga Se Ga Se Se Se Se Ga Se Ga Ga Se Ga Se Se Se Se Ga Se Ga Ga Se Ga Se Se Se Se Ga Se Ga Ga Se Ga Se Se O O O Zn Zn Sn Sn O O O O O O Zn Zn Sn Sn O O O O O O Zn Zn Sn Sn O O O O O O Zn Zn Sn Sn O O O O O O Zn Zn Sn Sn O O O O O O Zn Zn Sn Sn O O O O O O Zn Zn Sn Sn O O O O O O Zn Zn Sn Sn O O O O O O Zn Zn Sn Sn O O O O O O Zn Zn Sn Sn O O O O O O Zn Zn Sn Sn O O O O O O Zn Zn Sn Sn O O O O O O Zn Zn Sn Sn O O O O O O Zn Zn Sn Sn O O O", "substrate_atoms": 80, "positions_from_the_learned_potential_A": [[2.2, 5.34, 7.41], [0.12, 2.29, 7.57], [-2.51, 6.4, 8.02], [-5.51, 8.56, 9.4], [-3.2, 9.31, 9.5], [1.28, 6.08, 9.48], [-1.08, 5.41, 9.69], [-6.53, 9.49, 11.43], [2.35, 5.49, 11.5], [0.04, 2.11, 11.52], [-5.43, 8.44, 13.36], [-0.95, 5.5, 13.38], [-3.22, 9.49, 13.42], [2.21, 5.43, 15.24], [-4.25, 12.46, 15.32], [-6.5, 9.3, 15.39], [-0.05, 2.26, 15.46], [-5.48, 6.33, 17.28], [-5.35, 8.66, 17.33], [-1.03, 5.27, 17.35], [2.29, 5.27, 19.19], [0.12, 2.33, 19.21], [-2.15, 6.33, 19.26], [-5.52, 8.59, 21.07], [-3.18, 9.3, 21.15], [1.22, 6.13, 21.22], [-1.12, 5.43, 21.3], [2.25, 3.17, 23.11], [2.38, 5.5, 23.16], [0.04, 2.11, 23.18], [-5.45, 8.4, 24.97], [-1.04, 5.52, 25.06], [-3.22, 9.4, 25.18], [2.22, 5.41, 26.87], [-4.28, 12.43, 27.1], [-6.57, 9.29, 26.97], [-0.07, 2.23, 27.06], [-5.49, 6.33, 28.96], [-5.09, 8.62, 28.62], [-0.98, 4.94, 28.93], [-4.46, 5.34, 7.41], [-2.03, 8.62, 7.57], [4.15, 6.4, 8.02], [1.15, 8.56, 9.4], [-1.06, 2.98, 9.5], [-5.38, 6.08, 9.48], [-3.23, 11.74, 9.69], [-4.39, 3.16, 11.43], [-4.31, 5.49, 11.5], [-2.1, 8.44, 11.52], [1.22, 8.44, 13.36], [-7.61, 5.5, 13.38], [-1.08, 3.17, 13.42], [-4.45, 5.43, 15.24], [-2.1, 6.13, 15.32], [0.15, 9.3, 15.39], [-2.19, 8.59, 15.46], [1.18, 6.33, 17.28], [-3.21, 2.33, 17.33], [-3.18, 11.6, 17.35], [-4.36, 5.27, 19.19], [-2.02, 8.66, 19.21], [4.51, 6.33, 19.26], [1.14, 8.59, 21.07], [-1.03, 2.97, 21.15], [-5.43, 6.13, 21.22], [-3.26, 11.75, 21.3], [0.11, 9.49, 23.11], [-4.28, 5.5, 23.16], [-2.11, 8.44, 23.18], [1.23, 8.43, 25.01], [-3.05, 11.73, 25.23], [-1.09, 3.2, 25.07], [-4.47, 5.39, 26.96], [-2.09, 6.03, 27.13], [0.15, 9.3, 27.04], [-2.13, 8.52, 27.19], [1.0, 6.25, 28.83], [-3.16, 2.28, 28.92], [-7.86, 6.05, 29.37], [0.67, 5.28, 48.59], [-7.01, 7.14, 48.31], [3.72, 6.22, 48.28], [1.06, 8.43, 47.58], [-0.97, 4.85, 47.72], [0.15, 1.57, 47.46], [2.27, 4.95, 47.53], [1.29, 3.14, 46.84], [-4.79, 10.41, 46.78], [-1.68, 2.0, 46.6], [-8.32, 6.73, 45.83], [1.83, 5.63, 45.69], [-0.87, 4.67, 45.69], [1.02, 3.61, 44.92], [3.25, 6.74, 44.89], [0.06, 6.42, 44.95], [-2.14, 3.25, 44.92], [1.41, 7.81, 44.18], [-0.41, 2.49, 44.08], [-6.05, 9.92, 43.89], [0.55, 5.18, 43.31], [-7.02, 7.22, 43.13], [3.6, 6.25, 43.03], [1.08, 8.33, 42.28], [-1.18, 5.17, 42.29], [0.03, 1.67, 42.28], [2.29, 4.84, 42.29], [1.34, 3.08, 41.54], [-4.76, 10.39, 41.44], [-1.71, 2.01, 41.25], [-8.31, 6.76, 40.67], [1.84, 5.64, 40.49], [-0.86, 4.66, 40.39], [1.02, 3.58, 39.64], [3.28, 6.75, 39.65], [0.09, 6.42, 39.64], [-2.17, 3.25, 39.65], [1.4, 7.83, 38.9], [-0.42, 2.48, 38.8], [-6.05, 9.92, 38.62], [0.55, 5.18, 38.04], [-7.02, 7.22, 37.85], [3.6, 6.25, 37.76], [1.08, 8.33, 37.0], [-1.18, 5.17, 37.02], [0.03, 1.67, 37.0], [2.29, 4.84, 37.01], [1.34, 3.08, 36.26], [-4.76, 10.39, 36.16], [-1.69, 2.02, 35.91], [-8.3, 6.78, 35.33], [1.82, 5.69, 35.24], [-0.87, 4.62, 35.06], [0.92, 3.56, 34.44], [3.28, 6.7, 34.31], [0.08, 6.39, 34.39], [-2.2, 3.23, 34.23], [1.56, 7.7, 33.5], [-0.42, 2.49, 33.43], [2.63, 3.71, 33.5], [0.51, 5.32, 32.65], [-6.77, 7.27, 32.43], [3.82, 6.23, 32.34], [1.02, 7.35, 31.64], [-1.19, 5.32, 31.55], [0.25, 1.57, 31.76], [2.16, 4.51, 31.68], [0.82, 3.18, 30.83], [-4.99, 9.95, 31.09], [1.91, 6.07, 30.42], [-3.73, 8.44, 48.59], [-2.61, 3.98, 48.31], [-0.68, 9.38, 48.28], [-3.34, 11.59, 47.58], [-5.37, 8.01, 47.72], [-4.25, 4.74, 47.46], [-2.13, 8.12, 47.53], [-3.11, 6.31, 46.84], [-0.39, 7.24, 46.78], [-6.08, 5.16, 46.6], [-3.92, 3.57, 45.83], [-2.57, 8.8, 45.69], [-5.27, 7.83, 45.69], [-3.38, 6.77, 44.92], [-1.15, 9.9, 44.89], [-4.34, 9.59, 44.95], [-6.54, 6.41, 44.92], [-2.99, 10.98, 44.18], [-4.81, 5.65, 44.08], [-1.65, 6.75, 43.89], [-3.85, 8.34, 43.31], [-2.62, 4.06, 43.13], [-0.8, 9.41, 43.03], [-3.32, 11.49, 42.28], [-5.58, 8.33, 42.29], [-4.37, 4.83, 42.28], [-2.11, 8.0, 42.29], [-3.06, 6.24, 41.54], [-0.36, 7.22, 41.44], [-6.11, 5.18, 41.25], [-3.91, 3.6, 40.67], [-2.56, 8.8, 40.49], [-5.26, 7.83, 40.39], [-3.38, 6.75, 39.64], [-1.12, 9.91, 39.65], [-4.31, 9.58, 39.64], [-6.57, 6.42, 39.65], [-3.0, 10.99, 38.9], [-4.82, 5.64, 38.8], [-1.65, 6.76, 38.62], [-3.85, 8.34, 38.04], [-2.62, 4.06, 37.85], [-0.8, 9.41, 37.76], [-3.32, 11.49, 37.0], [-5.58, 8.33, 37.02], [-4.37, 4.83, 37.0], [-2.11, 8.0, 37.01], [-3.06, 6.24, 36.26], [-0.36, 7.22, 36.16], [-6.11, 5.18, 35.96], [-3.83, 3.58, 35.43], [-2.64, 8.81, 35.25], [-5.29, 7.82, 35.1], [-3.39, 6.73, 34.39], [-1.16, 9.94, 34.67], [-4.39, 9.58, 34.36], [-6.58, 6.41, 34.31], [-3.03, 10.96, 33.59], [-4.83, 5.64, 33.56], [-1.67, 6.79, 33.44], [-3.75, 8.28, 32.79], [-2.61, 4.2, 32.32], [-0.4, 9.28, 33.01], [-3.52, 11.08, 31.6], [-5.19, 8.02, 31.44], [-4.58, 4.61, 31.87], [-1.89, 8.36, 32.07], [-4.57, 6.19, 30.61], [-0.82, 7.2, 30.93], [-1.81, 10.16, 31.04]], "relaxed_positions_A": [[2.2, 5.34, 7.41], [0.12, 2.29, 7.57], [-2.51, 6.4, 8.02], [-5.51, 8.56, 9.4], [-3.2, 9.31, 9.5], [1.28, 6.08, 9.48], [-1.08, 5.41, 9.69], [-6.53, 9.49, 11.43], [2.35, 5.49, 11.5], [0.04, 2.11, 11.52], [-5.43, 8.44, 13.36], [-0.95, 5.5, 13.38], [-3.22, 9.49, 13.42], [2.21, 5.43, 15.24], [-4.25, 12.46, 15.32], [-6.5, 9.3, 15.39], [-0.05, 2.26, 15.46], [-5.48, 6.33, 17.28], [-5.35, 8.66, 17.33], [-1.03, 5.27, 17.35], [2.29, 5.27, 19.19], [0.12, 2.33, 19.21], [-2.15, 6.33, 19.26], [-5.52, 8.59, 21.07], [-3.18, 9.3, 21.15], [1.22, 6.13, 21.22], [-1.12, 5.43, 21.3], [2.25, 3.17, 23.11], [2.38, 5.5, 23.16], [0.04, 2.11, 23.18], [-5.45, 8.4, 24.98], [-1.03, 5.53, 25.09], [-3.21, 9.41, 25.16], [2.2, 5.41, 26.86], [-4.3, 12.45, 27.07], [-6.58, 9.29, 26.96], [-0.08, 2.24, 27.07], [-5.49, 6.33, 28.97], [-5.11, 8.63, 28.65], [-0.99, 4.92, 28.94], [-4.46, 5.34, 7.41], [-2.03, 8.62, 7.57], [4.15, 6.4, 8.02], [1.15, 8.56, 9.4], [-1.06, 2.98, 9.5], [-5.38, 6.08, 9.48], [-3.23, 11.74, 9.69], [-4.39, 3.16, 11.43], [-4.31, 5.49, 11.5], [-2.1, 8.44, 11.52], [1.22, 8.44, 13.36], [-7.61, 5.5, 13.38], [-1.08, 3.17, 13.42], [-4.45, 5.43, 15.24], [-2.1, 6.13, 15.32], [0.15, 9.3, 15.39], [-2.19, 8.59, 15.46], [1.18, 6.33, 17.28], [-3.21, 2.33, 17.33], [-3.18, 11.6, 17.35], [-4.36, 5.27, 19.19], [-2.02, 8.66, 19.21], [4.51, 6.33, 19.26], [1.14, 8.59, 21.07], [-1.03, 2.97, 21.15], [-5.43, 6.13, 21.22], [-3.26, 11.75, 21.3], [0.11, 9.49, 23.11], [-4.28, 5.5, 23.16], [-2.11, 8.44, 23.18], [1.23, 8.43, 25.03], [-3.02, 11.75, 25.24], [-1.09, 3.2, 25.06], [-4.47, 5.39, 26.98], [-2.1, 6.04, 27.14], [0.15, 9.3, 27.05], [-2.14, 8.53, 27.21], [1.0, 6.24, 28.82], [-3.15, 2.29, 28.96], [-7.89, 6.09, 29.41], [0.67, 5.27, 48.56], [-7.0, 7.14, 48.29], [3.73, 6.21, 48.25], [1.07, 8.42, 47.55], [-0.96, 4.85, 47.69], [0.16, 1.57, 47.44], [2.28, 4.95, 47.51], [1.3, 3.14, 46.81], [-4.78, 10.4, 46.76], [-1.67, 1.99, 46.57], [-8.31, 6.73, 45.8], [1.84, 5.63, 45.66], [-0.87, 4.67, 45.66], [1.03, 3.6, 44.89], [3.26, 6.74, 44.86], [0.07, 6.42, 44.92], [-2.14, 3.24, 44.89], [1.42, 7.81, 44.15], [-0.4, 2.48, 44.05], [-6.04, 9.91, 43.86], [0.56, 5.17, 43.28], [-7.01, 7.22, 43.1], [3.61, 6.24, 43.0], [1.09, 8.32, 42.25], [-1.17, 5.16, 42.26], [0.04, 1.67, 42.25], [2.3, 4.83, 42.26], [1.35, 3.08, 41.51], [-4.75, 10.38, 41.41], [-1.7, 2.01, 41.23], [-8.3, 6.76, 40.65], [1.85, 5.63, 40.46], [-0.85, 4.66, 40.37], [1.03, 3.58, 39.61], [3.29, 6.74, 39.63], [0.1, 6.41, 39.61], [-2.16, 3.25, 39.62], [1.41, 7.82, 38.87], [-0.41, 2.47, 38.77], [-6.04, 9.92, 38.59], [0.56, 5.17, 38.01], [-7.01, 7.22, 37.82], [3.61, 6.24, 37.73], [1.09, 8.32, 36.97], [-1.17, 5.16, 36.99], [0.04, 1.67, 36.98], [2.3, 4.83, 36.99], [1.35, 3.08, 36.23], [-4.75, 10.38, 36.14], [-1.67, 2.03, 35.91], [-8.29, 6.77, 35.32], [1.83, 5.71, 35.24], [-0.85, 4.61, 35.05], [0.92, 3.53, 34.4], [3.3, 6.69, 34.27], [0.1, 6.39, 34.36], [-2.18, 3.22, 34.21], [1.57, 7.7, 33.48], [-0.42, 2.46, 33.4], [2.64, 3.73, 33.51], [0.53, 5.31, 32.64], [-6.78, 7.28, 32.44], [3.81, 6.21, 32.33], [1.03, 7.35, 31.61], [-1.16, 5.28, 31.5], [0.25, 1.54, 31.7], [2.19, 4.52, 31.67], [0.86, 3.18, 30.84], [-4.97, 9.93, 31.11], [1.93, 6.06, 30.41], [-3.73, 8.43, 48.56], [-2.6, 3.98, 48.29], [-0.67, 9.38, 48.25], [-3.33, 11.59, 47.55], [-5.36, 8.01, 47.69], [-4.24, 4.73, 47.44], [-2.12, 8.11, 47.51], [-3.1, 6.3, 46.81], [-0.38, 7.24, 46.76], [-6.07, 5.16, 46.57], [-3.91, 3.56, 45.8], [-2.56, 8.79, 45.66], [-5.27, 7.83, 45.66], [-3.37, 6.77, 44.89], [-1.14, 9.9, 44.86], [-4.33, 9.58, 44.92], [-6.54, 6.41, 44.89], [-2.98, 10.97, 44.15], [-4.8, 5.65, 44.05], [-1.64, 6.75, 43.86], [-3.84, 8.34, 43.28], [-2.61, 4.05, 43.1], [-0.79, 9.4, 43.0], [-3.31, 11.49, 42.25], [-5.57, 8.33, 42.26], [-4.36, 4.83, 42.25], [-2.1, 7.99, 42.26], [-3.05, 6.24, 41.51], [-0.35, 7.22, 41.41], [-6.1, 5.17, 41.23], [-3.9, 3.59, 40.65], [-2.55, 8.8, 40.46], [-5.25, 7.82, 40.37], [-3.37, 6.74, 39.61], [-1.11, 9.91, 39.63], [-4.3, 9.58, 39.61], [-6.56, 6.41, 39.62], [-2.99, 10.99, 38.87], [-4.81, 5.64, 38.77], [-1.64, 6.75, 38.59], [-3.84, 8.34, 38.01], [-2.61, 4.05, 37.82], [-0.79, 9.4, 37.73], [-3.31, 11.49, 36.97], [-5.57, 8.33, 36.99], [-4.36, 4.83, 36.98], [-2.1, 7.99, 36.99], [-3.05, 6.24, 36.23], [-0.35, 7.22, 36.14], [-6.09, 5.18, 35.95], [-3.82, 3.58, 35.4], [-2.63, 8.83, 35.25], [-5.27, 7.81, 35.08], [-3.38, 6.71, 34.35], [-1.15, 9.94, 34.63], [-4.38, 9.57, 34.33], [-6.57, 6.41, 34.29], [-3.01, 10.95, 33.58], [-4.83, 5.62, 33.53], [-1.65, 6.8, 33.44], [-3.74, 8.26, 32.79], [-2.59, 4.21, 32.33], [-0.4, 9.26, 32.98], [-3.49, 11.07, 31.58], [-5.19, 8.01, 31.44], [-4.56, 4.59, 31.84], [-1.88, 8.34, 32.04], [-4.57, 6.19, 30.61], [-0.81, 7.18, 30.91], [-1.79, 10.15, 31.02]], "largest_force_eV_per_A": 0.038}, "notes_on_the_results": {"warnings": ["The joined cell has rearranged, moving an atom of O in ZnSnO₃ by 2.5 Å, and another search could end elsewhere."]}, "run_times": ["structure search with the learned potential PET-MAD and D3 (220 atoms): 641 s on 16 vCPUs (AMD EPYC).", "r²SCAN+rVV10 potentials and edges of a bulk crystal in our DFT code, 2 runs (10 atoms): 10 to 39 s each on 16 vCPUs (AMD EPYC).", "HSE06 band edges of a bulk crystal in our DFT code, 2 runs (10 atoms): 19 s each on 16 vCPUs (AMD EPYC).", "r²SCAN+rVV10 relaxation of a slab in our DFT code, 3 runs (80 to 220 atoms): 61 to 1,861 s each on 16 vCPUs (Intel Xeon).", "r²SCAN+rVV10 single point of a slab in our DFT code, 3 runs (80 to 220 atoms): 84 to 848 s each on 16 vCPUs (Intel Xeon)."]}